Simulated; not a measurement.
{"material": "P6₃/mmc Ta₂AlC(0001) on C2/c ZrMo₂O₈(001)", "family": "metals on semiconductors and insulators", "design": {"substrate": "ZrMo2O8", "film": "Ta2AlC", "fit": 1}, "method": "One abrupt interface between two stoichiometric slabs in vacuum, at 0 K, with the film strained to the substrate. Indices are on the axes of each space group's standard setting. Each crystal was relaxed beforehand in r²SCAN+rVV10 in VASP. The learned potential PET-MAD ranked its faces and endings, and with D3 chose the arrangement, and but for magnetic metals and some other magnets set the film's thinning and inner displacements and each slab's far face, which DFT holds as they are. r²SCAN+rVV10 in our DFT code (PAW, 480 eV, dipole correction) relaxed up to 6 Å on each side of the interface, and the same atoms of each slab alone, for up to three pairs of endings. The values are those of the pair with the highest work of separation less the cost of its two cuts, which is the potential's less what the bare slabs gain in DFT. Band edges are those of the unstrained bulk crystals in HSE06, plus any spin–orbit shift from r²SCAN in VASP, lined up by the atoms' potentials in each slab's middle, and followed to the interface along any field there.", "check_against_measurements": {"summary": "The barriers were compared with published measurements on 249 pairs, whatever face was measured and with a pair's two barriers related by its measured gap, and were 0.45 eV off for electrons and 0.53 for holes (root mean square), with the largest misses on wide gaps. Their differences between two substrates under one metal beat predicting none, though for electrons only narrowly without the gaps of over 5 eV, but those between two metals on one substrate didn't: they were 0.44 eV off against 0.38, though 70% of those measured at 0.2 eV or more had the right sign. The works were compared with those of 62 pairs, mostly from liquid drops on ceramics or glass and then raised by 28% (the median by which the solid metals' calculated surface energies exceed their liquids' measured surface tensions), and were 0.76 J/m² too high on average, most of all on nitrides, SiC and diamond, and their differences were worse than predicting none (1.04 against 0.54 J/m²). The dipole is unchecked. Where two metals' barriers were calculated to differ by 0.65 eV or more, the measured difference was typically a third of that, so a ranking of metals is the calculation's, and may not hold in real contacts. The 25 electron barriers that were calculated at 0.6 eV or less, with 1.5 eV or more for holes, were 0.5 eV too low on average. About a fifth of the library was added after this comparison: most of its magnets, ordered alloys and semimetals, every crystal of over 24 atoms, and those with Pr, Nd or a noble gas. Eleven electron barriers with those metals, seven of them Cr's, were then 0.77 eV off, or 0.43 without Cr on BN, which was 2.2 eV too low. Three more were stopped unfinished.", "properties": {"electron barrier": {"bar": "missed, with an error in a change of substrate of 0.63 eV, against a bar of 0.40 and 1.31 for predicting no change", "least_change_taken_as_resolved": "0.65 eV"}, "hole barrier": {"bar": "missed, with an error in a change of substrate of 0.80 eV, against a bar of 0.40 and 1.71 for predicting no change", "least_change_taken_as_resolved": "0.8 eV"}}, "failed": {"a barrier's change between two metals on one substrate": "an error of 0.44 eV, against a bar of 0.40 and 0.38 for predicting no change", "work of separation": "an error in a change of 1.04 J/m², against a bar of 0.45 and 0.54 for predicting no change"}}, "known_limit": "Against measurements of liquid metals on crystals with a gap, this method's works of separation did worse than predicting no change. They are those of ideal, clean faces, and can be many times the measured ones, above all on diamond, SiC and nitrides.", "warnings": ["Nothing tests how far the two crystals would react in time, or whether this interface could be grown. Other faces, endings or oxygen contents can give very different values."], "caution": "Some of these results are doubtful; see the notes after them.", "substrate": {"formula": "ZrMo2O8", "space_group": "C2/c", "lattice_lengths_A": [11.479, 7.852, 7.46], "face": "(001)", "cells_in_the_ending": 1, "outer_planes_before_relaxing": "O₂, O₂ at 0.8 Å, ZrMo₂ at 1.2 Å, O₂ at 1.6 Å", "on_the_relaxed_bare_face": "each element's outermost atom lies at a depth of 0.0 Å for O, 1.2 Å for Zr and 1.3 Å for Mo", "hse06_gap_eV": 4.33, "r2scan_rvv10_gap_without_spin_orbit_coupling_eV": 3.3, "spin_orbit_coupling_included": true, "bare_ionisation_energy_eV": 9.1, "bare_electron_affinity_eV": 4.77}, "film": {"formula": "Ta2AlC", "space_group": "P6_3/mmc", "lattice_lengths_A": [3.068, 3.068, 13.912], "face": "(0001)", "cells_in_the_ending": 1, "outer_planes_before_relaxing": "Ta, C at 1.3 Å, Ta at 2.5 Å", "on_the_relaxed_bare_face": "each element's outermost atom lies at a depth of 0.0 Å for Ta, 1.2 Å for C and 4.7 Å for Al", "note": "The lattice lengths are the unstrained crystal's, and the bare levels the strained film's.", "bare_work_function_eV": 5.1}, "fit": "11 cells of Ta₂AlC(0001) on 2 of ZrMo₂O₈(001), with [5-4-10] along [010], in 90.1 Å² and 220 atoms; the film is strained by +4.8% and −4.0% in the plane and +0.1% along its normal", "values": {"electron_barrier_eV": 0.38, "hole_barrier_eV": 3.95, "work_of_separation_J_per_m2": 3.32, "shortest_distance_across_A": 2.0, "interface_dipole_eV": -0.05}, "standard_errors": {"electron_barrier_eV": 0.2, "hole_barrier_eV": 0.2, "interface_dipole_eV": 0.2}, "definitions": {"electron_barrier_eV": "The substrate's conduction edge less the Fermi level.", "hole_barrier_eV": "The Fermi level less the substrate's valence edge.", "work_of_separation_J_per_m2": "The energy to part the interface into two relaxed slabs, with the film still strained.", "shortest_distance_across_A": "The shortest distance between an atom of the substrate and one of the film.", "interface_dipole_eV": "How far joining raises the film's levels against the substrate's, from where a common vacuum level puts them.", "standard_errors": "Rough allowances for tied endings, a field in a slab, charge in r²SCAN's bands or a semimetal's gap on the k-mesh. They aren't statistical, and leave out the method's own error."}, "search": ["the learned potential PET-MAD, with D3's dispersion, relaxed 64 placings of 2 pairs of endings, and has a work of separation of 3.50 J/m² for this one", "ZrMo₂O₈ ends, before relaxing and in one cell of its face, in O₂, O₂ at 0.8 Å, ZrMo₂ at 1.2 Å, O₂ at 1.6 Å", "Ta₂AlC ends, before relaxing and in one cell of its face, in Ta, C at 1.3 Å, Ta at 2.5 Å"], "other_endings": ["in the same DFT with Ta₂AlC ending in Al, Ta at 2.2 Å, which ranks 0.80 J/m² behind: electron barrier 0.36 eV, hole barrier 3.97 eV, dipole −0.73 eV and work of separation 2.62 J/m², with a bare work function of 4.40 eV for Ta₂AlC and Al–O nearest across (its joined cell's furthest atom, of O, moved 1.50 Å; less sure, for charge in r²SCAN's own bands, a rearranged joined cell and the start of a reaction or of mixing)"], "bonding": "shortest distance across 2.00 Å (Ta–O, the film's atom first); contacts within 1.17 times their covalent radii and 0.7 Å of both atoms' shortest: Ta–O 25.5 per nm² at 2.00–2.62 Å, Ta–Mo 3.3 per nm² at 2.57–2.75 Å", "structure": {"cell_A": [[-4.434, 6.481, 0.0], [-9.474, -6.481, 0.0], [0.0, 0.0, 44.8]], "symbols": "O O O O Mo Zr Mo O O O O O O O O Mo Zr Mo O O O O O O O O Mo Zr Mo O O O O O O O O Mo Zr Mo O O O O O O O O Mo Zr Mo O O O O O O O O Mo Zr Mo O O O O O O O O Mo Zr Mo O O O O O O O O Mo Zr Mo O O O O O O O O Mo Zr Mo O O O O O O O O Mo Zr Mo O O O O O O O O Mo Zr Mo O O O O O O O O Mo Zr Mo O O O O Al Ta C Ta Al Ta C Ta Al Ta C Ta Al Ta C Ta Al Ta C Ta Al Ta C Ta Al Ta C Ta Al Ta C Ta Al Ta C Ta Al Ta C Ta Al Ta C Ta Al Ta C Ta Al Ta C Ta Al Ta C Ta Al Ta C Ta Al Ta C Ta Al Ta C Ta Al Ta C Ta Al Ta C Ta Al Ta C Ta Al Ta C Ta Al Ta C Ta", "substrate_atoms": 132, "positions_from_the_learned_potential_A": [[-2.48, 0.0, 6.84], [-9.35, -5.0, 7.01], [-10.57, -2.64, 7.8], [-5.38, 4.08, 7.63], [-3.75, -0.07, 8.09], [-7.48, -0.34, 8.08], [-9.19, -3.58, 8.11], [-12.39, -0.73, 7.81], [-4.15, 1.54, 8.47], [-9.34, -0.54, 9.28], [-9.82, -5.16, 9.33], [-9.03, -3.11, 10.06], [-4.53, 5.29, 10.1], [-2.98, 3.04, 10.7], [-11.22, -1.02, 10.89], [-9.79, -4.66, 11.22], [-9.12, -1.35, 11.25], [-3.26, 4.6, 11.26], [-1.68, 0.74, 11.52], [-5.96, 0.94, 11.82], [-9.96, -3.15, 12.31], [-4.95, 4.55, 12.42], [-12.24, -2.04, 13.2], [-9.75, -0.82, 13.31], [-4.27, 1.52, 13.86], [-1.58, 1.75, 14.13], [-4.47, 4.36, 14.34], [-10.59, -2.68, 14.38], [-2.94, 0.65, 14.43], [-8.51, -2.99, 14.64], [-7.32, -0.57, 14.91], [-3.15, 3.69, 15.46], [-10.58, -0.91, 15.57], [-2.94, 1.17, 16.35], [-10.37, -3.43, 16.46], [-6.2, 0.83, 17.01], [-5.01, 3.25, 17.28], [-10.58, -0.39, 17.49], [-2.93, 2.94, 17.54], [-9.05, -4.1, 17.59], [-11.95, -1.49, 17.79], [-9.26, -1.26, 18.07], [-3.77, 1.09, 18.62], [-10.76, -4.18, 18.73], [-6.05, 2.19, 19.5], [-3.56, 3.41, 19.62], [-7.74, -0.84, 20.34], [-11.82, -0.48, 20.55], [-10.31, -4.35, 20.6], [-4.37, 1.51, 20.63], [-3.65, 4.82, 20.82], [-2.29, 1.17, 21.02], [-10.62, -2.83, 21.27], [-8.99, -5.08, 21.74], [-4.24, 3.18, 21.95], [-3.75, 5.34, 22.8], [-4.19, 0.73, 22.87], [-8.59, -0.74, 23.82], [-1.37, 1.11, 24.13], [-4.75, 3.88, 23.7], [-6.17, 0.75, 23.47], [-2.74, -0.12, 23.77], [-5.56, 2.09, 25.06], [-2.91, 3.35, 25.07], [-5.13, 5.11, 25.33], [-4.14, -1.05, 24.93], [-9.43, 0.0, 6.84], [-6.83, 1.48, 7.01], [-8.05, 3.84, 7.8], [-7.9, -2.4, 7.63], [-10.7, -0.07, 8.09], [-0.53, -0.34, 8.08], [-6.67, 2.9, 8.11], [-5.44, -0.73, 7.81], [-11.1, 1.54, 8.47], [-2.38, -0.54, 9.28], [-7.3, 1.32, 9.33], [-6.51, 3.37, 10.06], [-7.06, -1.19, 10.1], [-5.5, -3.44, 10.7], [-4.27, -1.02, 10.89], [-7.27, 1.82, 11.22], [-2.17, -1.35, 11.25], [-5.78, -1.88, 11.26], [-8.64, 0.74, 11.52], [-8.48, -5.54, 11.82], [-7.44, 3.33, 12.31], [-7.47, -1.93, 12.42], [-5.29, -2.04, 13.2], [-2.79, -0.82, 13.31], [-11.22, 1.52, 13.86], [-8.53, 1.75, 14.13], [-6.99, -2.12, 14.34], [-8.07, 3.8, 14.38], [-9.89, 0.65, 14.43], [-5.99, 3.49, 14.64], [-4.8, 5.92, 14.91], [-5.67, -2.79, 15.46], [-3.63, -0.91, 15.57], [-9.89, 1.17, 16.35], [-7.85, 3.05, 16.46], [-8.72, -5.65, 17.01], [-7.53, -3.23, 17.28], [-3.63, -0.39, 17.49], [-5.46, -3.54, 17.54], [-6.53, 2.38, 17.59], [-4.99, -1.49, 17.79], [-2.3, -1.26, 18.07], [-10.73, 1.09, 18.62], [-8.24, 2.3, 18.73], [-8.57, -4.29, 19.5], [-6.08, -3.07, 19.62], [-5.04, 5.61, 20.32], [-5.04, -0.47, 20.45], [-7.78, 2.31, 20.57], [-11.35, 1.59, 20.71], [-6.35, -1.66, 20.79], [-9.23, 1.44, 21.17], [-7.96, 3.88, 21.12], [-6.45, 1.54, 21.7], [-7.07, -3.16, 21.94], [-6.09, -1.14, 22.71], [-11.08, 0.82, 22.87], [-6.37, 4.75, 23.23], [-7.83, 1.98, 24.12], [-7.23, -2.29, 23.93], [-8.58, -5.72, 23.65], [-9.47, 0.95, 23.91], [-8.54, -3.72, 24.24], [-5.83, -3.72, 24.52], [-6.49, -0.68, 25.13], [-11.97, -0.33, 25.2], [-5.26, 4.99, 37.96], [-2.64, -1.31, 35.74], [-1.46, 0.05, 34.49], [-5.23, 4.94, 33.23], [-2.59, -1.37, 31.01], [-5.25, 4.92, 28.84], [-1.51, 0.07, 27.62], [-2.63, -1.24, 26.32], [-5.77, 2.05, 37.96], [-7.59, 2.23, 35.74], [-6.41, 3.58, 34.49], [-5.74, 1.99, 33.23], [-7.54, 2.16, 31.01], [-5.76, 1.99, 28.79], [-6.44, 3.57, 27.54], [-7.6, 2.2, 26.19], [-3.3, 0.28, 37.96], [-5.11, 0.46, 35.74], [-3.93, 1.82, 34.49], [-3.27, 0.23, 33.23], [-5.07, 0.39, 31.01], [-3.28, 0.22, 28.82], [-3.88, 1.79, 27.56], [-4.96, 0.4, 26.33], [-8.76, 0.87, 37.96], [-10.57, 1.05, 35.74], [-9.4, 2.41, 34.49], [-8.73, 0.82, 33.23], [-10.53, 0.98, 31.01], [-8.73, 0.85, 28.72], [-9.39, 2.45, 27.46], [-10.58, 1.09, 26.22], [-6.28, -0.9, 37.96], [-8.1, -0.72, 35.74], [-6.92, 0.64, 34.49], [-6.26, -0.95, 33.23], [-8.06, -0.78, 31.01], [-6.29, -0.9, 28.75], [-6.94, 0.66, 27.43], [-8.31, -0.74, 26.1], [-8.24, 3.82, 37.96], [-5.63, -2.49, 35.74], [-4.45, -1.13, 34.49], [-8.22, 3.76, 33.23], [-5.58, -2.55, 31.01], [-8.22, 3.75, 28.79], [-4.48, -1.18, 27.59], [-5.68, -2.47, 26.15], [-11.74, -0.31, 37.96], [-13.56, -0.13, 35.74], [-7.95, -5.25, 34.49], [-11.72, -0.36, 33.23], [-13.52, -0.19, 31.01], [-11.7, -0.32, 28.83], [-7.94, -5.16, 27.61], [-13.58, -0.08, 26.55], [-9.27, -2.08, 37.96], [-11.09, -1.9, 35.74], [-9.91, -0.54, 34.49], [-9.24, -2.13, 33.23], [-11.04, -1.96, 31.01], [-9.25, -2.07, 28.75], [-9.98, -0.49, 27.53], [-11.18, -1.91, 26.34], [-6.8, -3.84, 37.96], [-8.61, -3.67, 35.74], [-7.44, -2.31, 34.49], [-6.77, -3.9, 33.23], [-8.57, -3.73, 31.01], [-6.75, -3.84, 28.76], [-7.44, -2.25, 27.48], [-8.66, -3.61, 26.26], [-2.78, 3.23, 37.96], [-4.6, 3.4, 35.74], [-3.42, 4.76, 34.49], [-2.76, 3.17, 33.23], [-4.56, 3.34, 31.01], [-2.75, 3.14, 28.8], [-3.41, 4.77, 27.66], [-4.57, 3.4, 26.4], [-9.78, -5.02, 37.96], [-2.13, 1.64, 35.74], [-10.42, -3.49, 34.49], [-9.76, -5.08, 33.23], [-2.08, 1.57, 31.01], [-9.79, -5.03, 28.83], [-10.44, -3.49, 27.55], [-2.07, 1.62, 26.09]], "relaxed_positions_A": [[-2.48, 0.0, 6.84], [-9.35, -5.0, 7.01], [-10.57, -2.64, 7.8], [-5.38, 4.08, 7.63], [-3.75, -0.07, 8.09], [-7.48, -0.34, 8.08], [-9.19, -3.58, 8.11], [-12.39, -0.73, 7.81], [-4.15, 1.54, 8.47], [-9.34, -0.54, 9.28], [-9.82, -5.16, 9.33], [-9.03, -3.11, 10.06], [-4.53, 5.29, 10.1], [-2.98, 3.04, 10.7], [-11.22, -1.02, 10.89], [-9.79, -4.66, 11.22], [-9.12, -1.35, 11.25], [-3.26, 4.6, 11.26], [-1.68, 0.74, 11.52], [-5.96, 0.94, 11.82], [-9.96, -3.15, 12.31], [-4.95, 4.55, 12.42], [-12.24, -2.04, 13.2], [-9.75, -0.82, 13.31], [-4.27, 1.52, 13.86], [-1.58, 1.75, 14.13], [-4.47, 4.36, 14.34], [-10.59, -2.68, 14.38], [-2.94, 0.65, 14.43], [-8.51, -2.99, 14.64], [-7.32, -0.57, 14.91], [-3.15, 3.69, 15.46], [-10.58, -0.91, 15.57], [-2.94, 1.17, 16.35], [-10.37, -3.43, 16.46], [-6.2, 0.83, 17.01], [-5.01, 3.25, 17.28], [-10.58, -0.39, 17.49], [-2.93, 2.94, 17.54], [-9.05, -4.1, 17.59], [-11.95, -1.49, 17.79], [-9.26, -1.26, 18.07], [-3.77, 1.09, 18.62], [-10.76, -4.18, 18.73], [-6.05, 2.19, 19.5], [-3.56, 3.41, 19.62], [-7.73, -0.84, 20.33], [-11.89, -0.47, 20.58], [-10.28, -4.31, 20.62], [-4.35, 1.52, 20.67], [-3.72, 4.82, 20.82], [-2.27, 1.2, 21.0], [-10.63, -2.79, 21.27], [-9.0, -5.04, 21.76], [-4.3, 3.2, 21.92], [-3.9, 5.37, 22.81], [-4.14, 0.72, 22.76], [-8.58, -0.74, 23.86], [-1.42, 1.24, 24.16], [-4.85, 3.9, 23.72], [-6.07, 0.74, 23.49], [-2.67, -0.06, 23.75], [-5.23, 2.05, 24.92], [-2.93, 3.39, 25.15], [-5.17, 5.18, 25.3], [-4.18, -0.82, 24.88], [-9.43, 0.0, 6.84], [-6.83, 1.48, 7.01], [-8.05, 3.84, 7.8], [-7.9, -2.4, 7.63], [-10.7, -0.07, 8.09], [-0.53, -0.34, 8.08], [-6.67, 2.9, 8.11], [-5.44, -0.73, 7.81], [-11.1, 1.54, 8.47], [-2.38, -0.54, 9.28], [-7.3, 1.32, 9.33], [-6.51, 3.37, 10.06], [-7.06, -1.19, 10.1], [-5.5, -3.44, 10.7], [-4.27, -1.02, 10.89], [-7.27, 1.82, 11.22], [-2.17, -1.35, 11.25], [-5.78, -1.88, 11.26], [-8.64, 0.74, 11.52], [-8.48, -5.54, 11.82], [-7.44, 3.33, 12.31], [-7.47, -1.93, 12.42], [-5.29, -2.04, 13.2], [-2.79, -0.82, 13.31], [-11.22, 1.52, 13.86], [-8.53, 1.75, 14.13], [-6.99, -2.12, 14.34], [-8.07, 3.8, 14.38], [-9.89, 0.65, 14.43], [-5.99, 3.49, 14.64], [-4.8, 5.92, 14.91], [-5.67, -2.79, 15.46], [-3.63, -0.91, 15.57], [-9.89, 1.17, 16.35], [-7.85, 3.05, 16.46], [-8.72, -5.65, 17.01], [-7.53, -3.23, 17.28], [-3.63, -0.39, 17.49], [-5.46, -3.54, 17.54], [-6.53, 2.38, 17.59], [-4.99, -1.49, 17.79], [-2.3, -1.26, 18.07], [-10.73, 1.09, 18.62], [-8.24, 2.3, 18.73], [-8.57, -4.29, 19.5], [-6.08, -3.07, 19.62], [-5.09, 5.62, 20.29], [-5.05, -0.45, 20.43], [-7.77, 2.29, 20.59], [-11.34, 1.6, 20.77], [-6.34, -1.66, 20.8], [-9.25, 1.4, 21.13], [-8.02, 3.86, 21.14], [-6.49, 1.52, 21.73], [-7.05, -3.15, 21.94], [-6.09, -1.15, 22.71], [-11.1, 0.85, 22.92], [-6.51, 4.65, 23.32], [-7.71, 1.9, 24.27], [-7.21, -2.25, 23.95], [-8.56, -5.68, 23.68], [-9.45, 0.95, 24.01], [-8.51, -3.69, 24.29], [-5.82, -3.69, 24.59], [-6.54, -0.61, 25.2], [-12.02, -0.31, 25.23], [-5.31, 5.01, 38.01], [-2.69, -1.29, 35.79], [-1.52, 0.07, 34.55], [-5.28, 4.96, 33.29], [-2.65, -1.36, 31.06], [-5.32, 4.96, 28.87], [-1.59, 0.09, 27.62], [-2.73, -1.2, 26.34], [-5.82, 2.07, 38.01], [-7.64, 2.24, 35.79], [-6.46, 3.6, 34.55], [-5.8, 2.01, 33.29], [-7.6, 2.18, 31.06], [-5.83, 2.04, 28.83], [-6.52, 3.61, 27.53], [-7.74, 2.22, 26.28], [-3.35, 0.3, 38.01], [-5.17, 0.48, 35.79], [-3.99, 1.83, 34.55], [-3.32, 0.24, 33.29], [-5.12, 0.41, 31.06], [-3.35, 0.25, 28.86], [-3.92, 1.84, 27.59], [-5.02, 0.48, 26.37], [-8.81, 0.89, 38.01], [-10.63, 1.06, 35.79], [-9.45, 2.42, 34.55], [-8.78, 0.83, 33.29], [-10.58, 1.0, 31.06], [-8.8, 0.87, 28.8], [-9.45, 2.47, 27.52], [-10.64, 1.09, 26.28], [-6.34, -0.88, 38.01], [-8.15, -0.7, 35.79], [-6.98, 0.66, 34.55], [-6.31, -0.93, 33.29], [-8.11, -0.77, 31.06], [-6.33, -0.88, 28.81], [-7.01, 0.68, 27.49], [-8.38, -0.77, 26.16], [-8.3, 3.83, 38.01], [-5.68, -2.47, 35.79], [-4.5, -1.11, 34.55], [-8.27, 3.78, 33.29], [-5.64, -2.53, 31.06], [-8.29, 3.79, 28.84], [-4.55, -1.13, 27.59], [-5.76, -2.43, 26.21], [-11.8, -0.29, 38.01], [-13.62, -0.11, 35.79], [-8.0, -5.24, 34.55], [-11.77, -0.34, 33.29], [-13.57, -0.18, 31.06], [-11.77, -0.3, 28.88], [-8.0, -5.15, 27.64], [-13.62, -0.09, 26.6], [-9.32, -2.06, 38.01], [-11.14, -1.88, 35.79], [-9.96, -0.52, 34.55], [-9.3, -2.11, 33.29], [-11.1, -1.94, 31.06], [-9.3, -2.07, 28.81], [-10.02, -0.47, 27.59], [-11.2, -1.88, 26.38], [-6.85, -3.82, 38.01], [-8.67, -3.65, 35.79], [-7.49, -2.29, 34.55], [-6.82, -3.88, 33.29], [-8.62, -3.71, 31.06], [-6.81, -3.82, 28.82], [-7.5, -2.24, 27.55], [-8.68, -3.6, 26.28], [-2.84, 3.25, 38.01], [-4.65, 3.42, 35.79], [-3.48, 4.78, 34.55], [-2.81, 3.19, 33.29], [-4.61, 3.36, 31.06], [-2.81, 3.17, 28.84], [-3.45, 4.78, 27.68], [-4.65, 3.45, 26.42], [-9.84, -5.0, 38.01], [-2.18, 1.65, 35.79], [-10.48, -3.47, 34.55], [-9.81, -5.06, 33.29], [-2.14, 1.59, 31.06], [-9.84, -5.01, 28.86], [-10.48, -3.47, 27.59], [-2.06, 1.66, 26.14]], "largest_force_eV_per_A": 0.075}, "notes_on_the_results": {"warnings": ["The Fermi level has reached r²SCAN's own conduction band, whose carriers hold it back, so the barriers are less sure. The edges are read just behind the relaxed atoms.", "The joined cell has rearranged, moving an atom of O in ZrMo₂O₈ by 1.3 Å, and another search could end elsewhere.", "The crystals have begun to react or mix, and the values include that. These atoms have lost at least half of their shortest bonds to their own crystal, and are bonded to the other: 2 O of ZrMo₂O₈ (from Mo to Ta) and 1 O of ZrMo₂O₈ (from Zr to Ta)."]}, "run_times": ["structure search with the learned potential PET-MAD and D3 (220 atoms): 1,056 s on 16 vCPUs (AMD EPYC).", "r²SCAN+rVV10 potentials and edges of a bulk crystal in our DFT code (22 atoms): 9 s on 16 vCPUs (AMD EPYC).", "HSE06 band edges of a bulk crystal in our DFT code (22 atoms): 20 s on 60 vCPUs (AMD EPYC).", "r²SCAN+rVV10 relaxation of a slab in our DFT code, 5 runs (88 to 220 atoms): 47 to 1,367 s each on 16 vCPUs (AMD EPYC, Intel Xeon).", "r²SCAN+rVV10 single point of a slab in our DFT code, 2 runs (220 atoms): 475 to 477 s each on 60 vCPUs (Intel Xeon).", "r²SCAN+rVV10 single point of a slab in our DFT code, 3 runs (88 to 132 atoms): 31 to 83 s each on 16 vCPUs (AMD EPYC)."]}